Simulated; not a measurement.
{"formula": "Rb2Mg5Sb4", "space_group": "Cmcm", "property": "orbital make-up of the electronic states", "method": {"name": "r²SCAN+rVV10, with Löwdin's projections of the states", "program": "our DFT code", "known_error": "In our tests on 61 crystals, our DFT code and VASP agreed within 0.05 eV on a centre and 1 point on a share nine times in ten, but another choice of orbitals often changes a share by 10 to 60% of itself, and typically moves a centre by 0.1 eV, or by 0.3 for an early metal's d and 0.7 for a metal's p."}, "notes": ["Our DFT code projects the states on free atoms' orbitals, made orthogonal by Löwdin's method, and our own script averages over energy, so counts and shares are approximate.", "A shell's centre is the mean energy of the middle 80% of its filled states, over all its element's atoms, and its marks are the means around their 10% and 90% points. Its count includes its share of the bonds, so a formally empty shell has one too.", "Energies are from the valence-band top, and states are counted down to −17 eV. A shell may have gaps between its marks, so its centre is a mean and needn't be a level. Weight in a distant band can pull a mark far out, and the centre too.", "The shares of the highest filled and the lowest empty state are means over any states that are degenerate with them. Those within 0.3 eV can differ, since a flatter band nearby can outweigh that state.", "These states are calculated without spin–orbit coupling, which would split Rb 4p and Sb 5p.", "The remaining notes are on the crystal's structure and ground state.", "The gap in r²SCAN+rVV10 is typically 20 to 30% too narrow, by our tests.", "With spin–orbit coupling a gap in r²SCAN+rVV10 is usually too narrow, so it needn't be nearer the real one than the gap without."], "caution": "Some of these results are doubtful; see the notes after them.", "structure": {"cell": {"a": 13.063, "b": 7.8, "c": 13.09}, "sites": [["Rb", "8e", 0.217, 0, 0], ["Mg", "4c", 0, 0.0013, 0.25], ["Mg", "8f", 0, 0.3617, 0.6126], ["Mg", "8g", 0.1392, 0.3736, 0.25], ["Sb", "8f", 0, 0.2647, 0.0929], ["Sb", "8g", 0.1602, 0.746, 0.25]], "relaxed_in": "r²SCAN+rVV10", "starting_structure": "a guess, made by putting other elements into another crystal's structure, and relaxing or resizing it with learned potentials"}, "values": {"filled_shells": {"Rb 4p": {"electrons_per_atom": 6.0, "centre_eV": -11.74, "lower_mark_eV": -11.9, "upper_mark_eV": -11.6}, "Sb 5s": {"electrons_per_atom": 1.8, "centre_eV": -8.62, "lower_mark_eV": -9.3, "upper_mark_eV": -6.4}, "Sb 5p": {"electrons_per_atom": 4.9, "centre_eV": -1.63, "lower_mark_eV": -3.5, "upper_mark_eV": -0.5}}, "shares_within_0.3_eV_of_the_valence_band_top_percent": {"Sb 5p": 95, "the rest": 5}, "shares_within_0.3_eV_of_the_conduction_band_bottom_percent": {"Sb 5p": 6, "Sb 5s": 4, "the rest": 90}, "shares_of_the_highest_filled_state_percent": {"Sb 5p": 96, "the rest": 4}, "shares_of_the_lowest_empty_state_percent": {"Sb 5p": 3, "Sb 5s": 2, "the rest": 95}}, "ground_state": {"method": "r²SCAN+rVV10", "program": "our DFT code", "energy_above_hull_meV_per_atom": 0, "magnetic_order": "none"}, "notes_on_the_results": {"notes": ["The highest energy at which Rb 4p holds most of the states is −11.56 eV, and the next band begins 1.85 eV above that.", "The rest of the states lies in shells that aren't named, such as most elements' outer s, or in no orbital, as between the atoms. At the conduction-band bottom it is so large that the named shells are a poor description. Most metals' empty p shells aren't projected on, so their neighbours' counts and shares take in part of that weight."]}, "run_times": {"this_property": ["Our DFT code, r²SCAN+rVV10 single point with density of states (22 atoms, 48 k-points, 405-point k-mesh for the density of states): 2.2 min on 16 vCPUs (Intel Xeon)."]}}